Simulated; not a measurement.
{"series": "Paramagnetic Al on a cation's site, where that cation's formal charge and the defect's charge add to +5, with S = 1", "what_changes": "the host or the site, and with them perhaps the atom that holds the spin", "about": "These values are gathered from the members' own records, and the series may have further members that aren't given here. A pair of members is compared in the methods that have both. The methods disagree on it if two put it in opposite orders, each by more than any stated margin, and it's otherwise too close to tell if one is within that margin. Signs are counted likewise. A percentage is null where the mean size is within the margin. Agreement between methods doesn't show that they're right.", "quantities": [{"quantity": "the isotropic hyperfine coupling of ²⁷Al, in MHz", "methods_and_checks": ["These are calculated by DFT in VASP, in HSE06, a dielectric-dependent PBE0, r²SCAN and PBEsol, all at HSE06's static structure, with no spin–orbit coupling. Even in the hybrids, a small isotropic part can be off by tens of per cent or more for that reason, as each record's tests on radicals show. Each cell has one k-point. For the same spin density a coupling goes as 1/S. Against measured couplings, HSE06's median error in size was 7% for nuclei other than transition-metal guests' own, which passed our check, and 39% for those, which missed it: d³ and d⁵ ions were too small, and the d⁷ and d⁸ ions of Co, Ni and Cu too large."], "members": [{"member": "Al_Ge(+1) in quartz-type GeO₂", "HSE06": -24.8, "DD-PBE0": -25.0, "r²SCAN": -25.1, "PBEsol": -19.9}, {"member": "Al_Hf(+1) in Hf₀.₅Zr₀.₅O₂ in hafnia's polar orthorhombic form, with Hf and Zr in alternate (001) planes", "note": "a small coupling of Zr is rough; perhaps not the lowest state", "HSE06": -15.4, "DD-PBE0": -15.0, "r²SCAN": -15.0, "PBEsol": -13.2}, {"member": "Al_Hf(+1) in monoclinic HfO₂", "note": "perhaps not the lowest state", "HSE06": -7.74, "DD-PBE0": -7.58, "r²SCAN": -7.53, "PBEsol": -6.95}, {"member": "Al_Hf(+1) in polar orthorhombic HfO₂", "note": "its own record has a further note; perhaps not the lowest state", "HSE06": -20.5, "DD-PBE0": -20.2, "r²SCAN": -19.5, "PBEsol": -17.4}, {"member": "Al_Si(+1) in hafnon, HfSiO₄", "note": "perhaps not the lowest state", "HSE06": -22.3, "DD-PBE0": -22.5, "r²SCAN": -21.6, "PBEsol": -16.0}, {"member": "Al_Si(+1) in orthorhombic Si₂N₂O", "HSE06": -23.5, "DD-PBE0": -24.8, "r²SCAN": -21.1, "PBEsol": -14.0}, {"member": "Al_Si(+1) in zircon, ZrSiO₄", "note": "a small coupling of Zr is rough; perhaps not the lowest state", "HSE06": -22.5, "DD-PBE0": -22.5, "r²SCAN": -21.7, "PBEsol": -16.0}, {"member": "Al_Si(+1) in α-quartz SiO₂", "HSE06": -26.2, "DD-PBE0": -27.7, "r²SCAN": -23.4, "PBEsol": -16.8}, {"member": "Al_Sn(+1) in rutile SnO₂", "HSE06": -12.7, "DD-PBE0": -12.6, "r²SCAN": -13.3, "PBEsol": -10.8}, {"member": "Al_Ti(+1) in anatase TiO₂", "note": "perhaps not the lowest state", "HSE06": -15.5, "DD-PBE0": -15.1, "r²SCAN": -15.4, "PBEsol": -14.8}, {"member": "Al_Ti(+1) in rutile TiO₂", "HSE06": -19.3, "DD-PBE0": -18.5, "r²SCAN": -19.1, "PBEsol": -16.7}, {"member": "Al_Ti(+1) in tetragonal SrTiO₃", "note": "its own record has a further note", "HSE06": -21.2, "DD-PBE0": -19.6, "r²SCAN": -18.3, "PBEsol": -15.6}, {"member": "Al_Y(+2) in bixbyite Y₂O₃", "note": "on site 2 of Y's 2 kinds (6 O at a mean 2.28 Å in the crystal)", "HSE06": -4.59, "DD-PBE0": -4.63, "r²SCAN": -5.1, "PBEsol": -4.85}, {"member": "Al_Zr(+1) in Hf₀.₅Zr₀.₅O₂ in hafnia's polar orthorhombic form, with Hf and Zr in alternate (001) planes", "note": "a small coupling of Zr is rough; perhaps not the lowest state", "HSE06": -20.5, "DD-PBE0": -20.2, "r²SCAN": -19.6, "PBEsol": -17.7}, {"member": "Al_Zr(+1) in monoclinic ZrO₂", "note": "a small coupling of Zr is rough; perhaps not the lowest state", "HSE06": -7.61, "DD-PBE0": -7.45, "r²SCAN": -7.54, "PBEsol": -7.29}], "agreement": {"margin": 1.0, "all methods": {"on_each_member's_sign": {"agree": 15, "disagree": 0}, "on_each_pair's_order": {"agree": 72, "disagree": 12, "too_close_to_tell": 21}}, "DD-PBE0 against HSE06": {"on_each_member's_sign": {"agree": 15, "disagree": 0}, "on_each_pair's_order": {"agree": 97, "disagree": 0, "too_close_to_tell": 8}, "mean_difference": 0.0653, "mean_absolute_difference_as_percent_of_the_mean_size": 2.8, "mean_absolute_difference_in_changes_between_members_as_percent_of_their_mean_size": 10.2}, "r²SCAN against HSE06": {"on_each_member's_sign": {"agree": 15, "disagree": 0}, "on_each_pair's_order": {"agree": 93, "disagree": 1, "too_close_to_tell": 11}, "mean_difference": 0.738, "mean_absolute_difference_as_percent_of_the_mean_size": 5.3, "mean_absolute_difference_in_changes_between_members_as_percent_of_their_mean_size": 16.2}, "PBEsol against HSE06": {"on_each_member's_sign": {"agree": 15, "disagree": 0}, "on_each_pair's_order": {"agree": 73, "disagree": 11, "too_close_to_tell": 21}, "mean_difference": 3.76, "mean_absolute_difference_as_percent_of_the_mean_size": 21.5, "mean_absolute_difference_in_changes_between_members_as_percent_of_their_mean_size": 47.0}}}, {"quantity": "the net spin in the space that is nearer to the guest than to any other atom, in electrons", "methods_and_checks": ["These are calculated by DFT in VASP, in HSE06, a dielectric-dependent PBE0, r²SCAN and PBEsol, all at HSE06's static structure, with no spin–orbit coupling. Even in the hybrids, a small isotropic part can be off by tens of per cent or more for that reason, as each record's tests on radicals show. Each cell has one k-point. For the same spin density a coupling goes as 1/S. Against measured couplings, HSE06's median error in size was 7% for nuclei other than transition-metal guests' own, which passed our check, and 39% for those, which missed it: d³ and d⁵ ions were too small, and the d⁷ and d⁸ ions of Co, Ni and Cu too large."], "members": [{"member": "Al_Ge(+1) in quartz-type GeO₂", "HSE06": -0.017, "DD-PBE0": -0.015, "r²SCAN": -0.022, "PBEsol": -0.015}, {"member": "Al_Hf(+1) in Hf₀.₅Zr₀.₅O₂ in hafnia's polar orthorhombic form, with Hf and Zr in alternate (001) planes", "note": "a small coupling of Zr is rough; perhaps not the lowest state", "HSE06": -0.009, "DD-PBE0": -0.009, "r²SCAN": -0.011, "PBEsol": -0.008}, {"member": "Al_Hf(+1) in monoclinic HfO₂", "note": "perhaps not the lowest state", "HSE06": -0.01, "DD-PBE0": -0.01, "r²SCAN": -0.01, "PBEsol": -0.008}, {"member": "Al_Hf(+1) in polar orthorhombic HfO₂", "note": "its own record has a further note; perhaps not the lowest state", "HSE06": -0.016, "DD-PBE0": -0.015, "r²SCAN": -0.015, "PBEsol": -0.011}, {"member": "Al_Si(+1) in hafnon, HfSiO₄", "note": "perhaps not the lowest state", "HSE06": -0.006, "DD-PBE0": -0.005, "r²SCAN": -0.011, "PBEsol": -0.008}, {"member": "Al_Si(+1) in orthorhombic Si₂N₂O", "HSE06": -0.008, "DD-PBE0": -0.007, "r²SCAN": -0.011, "PBEsol": -0.004}, {"member": "Al_Si(+1) in zircon, ZrSiO₄", "note": "a small coupling of Zr is rough; perhaps not the lowest state", "HSE06": -0.005, "DD-PBE0": -0.005, "r²SCAN": -0.01, "PBEsol": -0.008}, {"member": "Al_Si(+1) in α-quartz SiO₂", "HSE06": -0.021, "DD-PBE0": -0.016, "r²SCAN": -0.021, "PBEsol": -0.013}, {"member": "Al_Sn(+1) in rutile SnO₂", "HSE06": -0.014, "DD-PBE0": -0.014, "r²SCAN": -0.015, "PBEsol": -0.01}, {"member": "Al_Ti(+1) in anatase TiO₂", "note": "perhaps not the lowest state", "HSE06": -0.011, "DD-PBE0": -0.011, "r²SCAN": -0.013, "PBEsol": -0.01}, {"member": "Al_Ti(+1) in rutile TiO₂", "HSE06": -0.013, "DD-PBE0": -0.012, "r²SCAN": -0.014, "PBEsol": -0.009}, {"member": "Al_Ti(+1) in tetragonal SrTiO₃", "note": "its own record has a further note", "HSE06": -0.019, "DD-PBE0": -0.018, "r²SCAN": -0.017, "PBEsol": -0.012}, {"member": "Al_Y(+2) in bixbyite Y₂O₃", "note": "on site 2 of Y's 2 kinds (6 O at a mean 2.28 Å in the crystal)", "HSE06": -0.011, "DD-PBE0": -0.011, "r²SCAN": -0.011, "PBEsol": -0.007}, {"member": "Al_Zr(+1) in Hf₀.₅Zr₀.₅O₂ in hafnia's polar orthorhombic form, with Hf and Zr in alternate (001) planes", "note": "a small coupling of Zr is rough; perhaps not the lowest state", "HSE06": -0.015, "DD-PBE0": -0.015, "r²SCAN": -0.015, "PBEsol": -0.011}, {"member": "Al_Zr(+1) in monoclinic ZrO₂", "note": "a small coupling of Zr is rough; perhaps not the lowest state", "HSE06": -0.01, "DD-PBE0": -0.01, "r²SCAN": -0.01, "PBEsol": -0.008}], "agreement": {"margin": 0.02, "all methods": {"on_each_member's_sign": {"agree": 0, "disagree": 0, "too_close_to_tell": 15}, "on_each_pair's_order": {"agree": 0, "disagree": 0, "too_close_to_tell": 105}}, "DD-PBE0 against HSE06": {"on_each_member's_sign": {"agree": 0, "disagree": 0, "too_close_to_tell": 15}, "on_each_pair's_order": {"agree": 0, "disagree": 0, "too_close_to_tell": 105}, "mean_difference": 0.0008, "mean_absolute_difference_as_percent_of_the_mean_size": null, "mean_absolute_difference_in_changes_between_members_as_percent_of_their_mean_size": null}, "r²SCAN against HSE06": {"on_each_member's_sign": {"agree": 1, "disagree": 0, "too_close_to_tell": 14}, "on_each_pair's_order": {"agree": 0, "disagree": 0, "too_close_to_tell": 105}, "mean_difference": -0.0014, "mean_absolute_difference_as_percent_of_the_mean_size": null, "mean_absolute_difference_in_changes_between_members_as_percent_of_their_mean_size": null}, "PBEsol against HSE06": {"on_each_member's_sign": {"agree": 0, "disagree": 0, "too_close_to_tell": 15}, "on_each_pair's_order": {"agree": 0, "disagree": 0, "too_close_to_tell": 105}, "mean_difference": 0.00287, "mean_absolute_difference_as_percent_of_the_mean_size": null, "mean_absolute_difference_in_changes_between_members_as_percent_of_their_mean_size": null}}}]}